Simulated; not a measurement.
{"series": "Thermal ALD from Ir(EtCp)(cod) and NH3", "what_changes": "the film or its face", "about": "These values are gathered from the members' own records, and the series may have further members that aren't given here. A pair of members is compared in the methods that have both. The methods disagree on it if two put it in opposite orders, each by more than any stated margin, and it's otherwise too close to tell if one is within that margin. Signs are counted likewise. A percentage is null where the mean size is within the margin. Agreement between methods doesn't show that they're right.", "quantities": [{"quantity": "the lowest temperature at which the film grows, limited or not, in K", "methods_and_checks": ["Our own mean-field simulations of thermal ALD on one face of the film, every 25 °C from 50 to 650 °C, with rate constants from plane-wave DFT: rev-vdW-DF2's structures and vibrations, and each functional's single points. Doses are 10 Pa of the precursor for 2 s and 100 Pa of each co-reactant for 10 s. optB88-vdW is close kin to rev-vdW-DF2, and RPBE has no dispersion, which can give a molecule a false barrier to landing. The model has only the film's own surface and buries free carbon only where a quantity says so, so it can miss the decomposition that ends a real window. It assumes that by-products never return, so that an uphill cycle can run, that a dose of Si or B limits itself, and that just one layer of a compound film can react in a cycle, and mixes freely. It also assumes that H and a co-reactant's own species don't crowd the precursor's, though in DFT's layers they do. Many windows rest on that, so a note gives rev-vdW-DF2's value with shared crowding where it differs. Each cycle has its own list of steps, whose choice can change a carbon-bearing precursor's growth hundreds of times, and decide whether there is any. A full layer can jam, since a step's products need their whole size in it, which can give a false lack of growth. Growth can be very sensitive to those sizes: making one residue 7% smaller cut one cycle's a hundredfold, and giving fragments that differ only in H their own sizes, in place of one, moved some onsets by over 200 K, in several functionals alike. Growth counts as the film's where it's near its composition, the precursor doesn't go on depositing with its residues, and no one foreign solid stays favoured, with over one atom a nm² of its foreign elements on the face, through all the doses (in unlimited growth, the precursor's) of the last cycle, or of most of the last ones where they swing. One usually is after some dose, so a real film may be impure. Growth doesn't count as self-limited where a longer dose of the precursor, or of a co-reactant with Al or Zn, was found to raise the deposit steeply, to several layers. All four functionals put every checked deposition from a halide, a carbonyl or RuO4 too far uphill, by about half of its enthalpy's mean size, so a lack of growth, or etching, may be false even where they agree. This model missed our pass mark against published processes (70% of each outcome right, and temperatures within 50 K, better than guessing their median and 75% in order). So did an earlier version, whose cases guided its changes. It ran at its own doses, on flat faces, and is fitted to no case, but wasn't built blind to any. Growth counted, self-limited or not, at any temperature that the paper tried, unless one foreign solid stayed favoured. The figures are rev-vdW-DF2's. Its new cases are too few for a pass. Of 6 processes that grew the metal, it grew it in 3, but all of those are just old cases with one more dose. In 6 that grew an oxide or a nitride, it grew no metal, but nothing else either. For 7 precursors, its temperatures of decomposition were a mean 219 K from the published ones (42% of the absolute temperature; +162 K with its sign), or 120 K (23%; +40 K) if their carbon can become graphite, against 85 K for guessing their median. Many of the published ones are only upper bounds, and one is disputed. On the old cases, which are no test of the changes, it grew the metal in 19 of the 24 that did (RPBE in 4, and rev-vdW-DF2 in 2 if every adsorbate crowds every other), and wrongly in 3 of the 11 that didn't. It was off by 78 K (16%; +58 K) in 18 lowest reported temperatures of growth, against 47 K for guessing, and by 267 K (50%; +255 K) in 8 of decomposition, or 126 K (24%; +37 K) with graphite, against 86 K. Temperatures outside 50 to 650 °C count as those ends, and without graphite 9 of the 15 precursors didn't decompose below 650 °C. Most of the processes that grew the metal burn the ligands of Ru, Rh or Ir, and none confirms the model's growth from a chloride, or of a silicide or an aluminide. The model also missed our pass mark on published processes for Co, Cu, Ni, Pt, W and four nitrides, with no silicide or aluminide among them. They were listed beforehand, but the model was then changed after runs on closely related cycles, and a few weren't calculated. In rev-vdW-DF2 it grew the metal in 13 of 15 that did (7 if every adsorbate crowds every other, and 4 in RPBE), though two of those were only a Cu precursor's own decomposition. The count stayed at 13 until more of nitrogen's steps were added, which made it 14, but that came after these results had been seen, so the gain is no test. It grew the metal in just 2 of 12 more that had been set aside as poorer tests. It grew a conducting nitride in 2 of 10 that did, and only from 450 °C. Of 28 that gave an oxide, another nitride or nothing, it wrongly grew the conductor in 11 (4 with that crowding), and nothing in 14. With O₂ or O₃ as the only co-reactant, all 12 processes of Co, Cu, Ni and W really gave oxides, but it gave the metal in 7. It was off by a mean 122 K (23% of the absolute temperature; +89 K with its sign) in 11 lowest reported temperatures of growth, most of all on the nitrides, against 79 K for guessing their median. In 11 temperatures of decomposition, many only bounds and none on Cu or Ni, it was off by 264 K (51%; +264 K), or 135 K (26%; +84 K) with graphite, against 66 K. Those figures count as 650 °C the 2 that didn't grow below that, and the 7 that didn't decompose (1 with graphite)."], "members": [{"member": "Ir(100)", "note": "None up to 923 K in RPBE. With shared crowding, none. At 375 °C, in most or all of the last cycles, rev-vdW-DF2 favours solid C after Ir(EtCp)(cod), by 0.83 eV an atom. The model keeps such atoms on top, for another dose to remove, so a real film may be less pure, or that solid. The precursor's carbon has no sink in the model's main runs, so any that stays shuts the face, and limits the growth by assumption. A lack of deposition by the precursor alone, or a window's upper end, is therefore no sign that it's stable. In the other limit, if its carbon can also become graphite with no barrier, which may be too easy, the precursor alone first goes on depositing at 325 °C in rev-vdW-DF2. Only bare C atoms and chains become graphite, so any other fragments can jam the face, and delay that by over 100 K. At 350 to 375 °C in rev-vdW-DF2; 375 °C in r²SCAN+rVV10; 350 °C in optB88-vdW the cycles don't settle, but swing, and their mean is given. Such swings need the model's uniform layer, and may not be real.", "rev-vdW-DF2": 623.0, "r²SCAN+rVV10": 673.0, "optB88-vdW": 623.0}, {"member": "Ir(111)", "note": "None up to 923 K in RPBE. With shared crowding, 773 K. The cycles already deposit from 723 K in optB88-vdW (solid C), and only the favouring of that solid keeps this from counting. How much of it would form wasn't calculated. At 400 °C rev-vdW-DF2 favours solid C after Ir(EtCp)(cod), by 0.69 eV an atom. The model keeps such atoms on top, for another dose to remove, so a real film may be less pure, or that solid. The precursor's carbon has no sink in the model's main runs, so any that stays shuts the face, and limits the growth by assumption. A lack of deposition by the precursor alone, or a window's upper end, is therefore no sign that it's stable. In the other limit, if its carbon can also become graphite with no barrier, which may be too easy, the precursor alone first goes on depositing at 350 °C in rev-vdW-DF2. Only bare C atoms and chains become graphite, so any other fragments can jam the face, and delay that by over 100 K. At 450 °C in r²SCAN+rVV10 the cycles don't settle, but swing, and their mean is given. Such swings need the model's uniform layer, and may not be real.", "rev-vdW-DF2": 648.0, "r²SCAN+rVV10": 723.0, "optB88-vdW": 748.0}, {"member": "Ir(211)", "note": "With shared crowding, 673 K. The cycles already deposit from 623 K in r²SCAN+rVV10 (solid C), and only the favouring of that solid keeps this from counting. How much of it would form wasn't calculated. At 375 °C rev-vdW-DF2 favours solid C after Ir(EtCp)(cod), by 0.73 eV an atom. The model keeps such atoms on top, for another dose to remove, so a real film may be less pure, or that solid. In the model all sites are alike, and each fragment and top has the best place that was found, so on this face every site can act as the step's edge, and the terraces have no paths of their own. As the precursor lands, a ligand already lets go of much of its hold on the metal, so its binding includes that, and its first barriers aren't those of the whole molecule. Whether a search finds such a form is partly chance, and can make similar precursors' binding differ by over 2 eV. The precursor's carbon has no sink in the model's main runs, so any that stays shuts the face, and limits the growth by assumption. A lack of deposition by the precursor alone, or a window's upper end, is therefore no sign that it's stable. In the other limit, if its carbon can also become graphite with no barrier, which may be too easy, the precursor alone first goes on depositing at 375 °C in rev-vdW-DF2. Only bare C atoms and chains become graphite, so any other fragments can jam the face, and delay that by over 100 K. At 350 °C in r²SCAN+rVV10; 375 to 400 °C in optB88-vdW the cycles don't settle, but swing, and their mean is given. Such swings need the model's uniform layer, and may not be real.", "rev-vdW-DF2": 598.0, "r²SCAN+rVV10": 648.0, "optB88-vdW": 648.0, "RPBE": 648.0}], "agreement": {"margin": 25.0, "all methods but RPBE": {"on_each_member's_sign": {"agree": 3, "disagree": 0}, "on_each_pair's_order": {"agree": 1, "disagree": 0, "too_close_to_tell": 2}}, "all methods": {"on_each_member's_sign": {"agree": 3, "disagree": 0}, "on_each_pair's_order": {"agree": 1, "disagree": 0, "too_close_to_tell": 2}}, "r²SCAN+rVV10 against rev-vdW-DF2": {"on_each_member's_sign": {"agree": 3, "disagree": 0}, "on_each_pair's_order": {"agree": 1, "disagree": 0, "too_close_to_tell": 2}, "mean_difference": 58.3, "mean_absolute_difference_as_percent_of_the_mean_size": 9.4, "mean_absolute_difference_in_changes_between_members_as_percent_of_their_mean_size": 50.0}, "optB88-vdW against rev-vdW-DF2": {"on_each_member's_sign": {"agree": 3, "disagree": 0}, "on_each_pair's_order": {"agree": 1, "disagree": 0, "too_close_to_tell": 2}, "mean_difference": 50.0, "mean_absolute_difference_as_percent_of_the_mean_size": 8.0, "mean_absolute_difference_in_changes_between_members_as_percent_of_their_mean_size": 200.0}}}, {"quantity": "the lowest temperature at which one dose of the precursor by itself leaves a C atom a nm² in broken ligands, in K", "methods_and_checks": ["Our own mean-field simulations of thermal ALD on one face of the film, every 25 °C from 50 to 650 °C, with rate constants from plane-wave DFT: rev-vdW-DF2's structures and vibrations, and each functional's single points. Doses are 10 Pa of the precursor for 2 s and 100 Pa of each co-reactant for 10 s. optB88-vdW is close kin to rev-vdW-DF2, and RPBE has no dispersion, which can give a molecule a false barrier to landing. The model has only the film's own surface and buries free carbon only where a quantity says so, so it can miss the decomposition that ends a real window. It assumes that by-products never return, so that an uphill cycle can run, that a dose of Si or B limits itself, and that just one layer of a compound film can react in a cycle, and mixes freely. It also assumes that H and a co-reactant's own species don't crowd the precursor's, though in DFT's layers they do. Many windows rest on that, so a note gives rev-vdW-DF2's value with shared crowding where it differs. Each cycle has its own list of steps, whose choice can change a carbon-bearing precursor's growth hundreds of times, and decide whether there is any. A full layer can jam, since a step's products need their whole size in it, which can give a false lack of growth. Growth can be very sensitive to those sizes: making one residue 7% smaller cut one cycle's a hundredfold, and giving fragments that differ only in H their own sizes, in place of one, moved some onsets by over 200 K, in several functionals alike. Growth counts as the film's where it's near its composition, the precursor doesn't go on depositing with its residues, and no one foreign solid stays favoured, with over one atom a nm² of its foreign elements on the face, through all the doses (in unlimited growth, the precursor's) of the last cycle, or of most of the last ones where they swing. One usually is after some dose, so a real film may be impure. Growth doesn't count as self-limited where a longer dose of the precursor, or of a co-reactant with Al or Zn, was found to raise the deposit steeply, to several layers. All four functionals put every checked deposition from a halide, a carbonyl or RuO4 too far uphill, by about half of its enthalpy's mean size, so a lack of growth, or etching, may be false even where they agree. This model missed our pass mark against published processes (70% of each outcome right, and temperatures within 50 K, better than guessing their median and 75% in order). So did an earlier version, whose cases guided its changes. It ran at its own doses, on flat faces, and is fitted to no case, but wasn't built blind to any. Growth counted, self-limited or not, at any temperature that the paper tried, unless one foreign solid stayed favoured. The figures are rev-vdW-DF2's. Its new cases are too few for a pass. Of 6 processes that grew the metal, it grew it in 3, but all of those are just old cases with one more dose. In 6 that grew an oxide or a nitride, it grew no metal, but nothing else either. For 7 precursors, its temperatures of decomposition were a mean 219 K from the published ones (42% of the absolute temperature; +162 K with its sign), or 120 K (23%; +40 K) if their carbon can become graphite, against 85 K for guessing their median. Many of the published ones are only upper bounds, and one is disputed. On the old cases, which are no test of the changes, it grew the metal in 19 of the 24 that did (RPBE in 4, and rev-vdW-DF2 in 2 if every adsorbate crowds every other), and wrongly in 3 of the 11 that didn't. It was off by 78 K (16%; +58 K) in 18 lowest reported temperatures of growth, against 47 K for guessing, and by 267 K (50%; +255 K) in 8 of decomposition, or 126 K (24%; +37 K) with graphite, against 86 K. Temperatures outside 50 to 650 °C count as those ends, and without graphite 9 of the 15 precursors didn't decompose below 650 °C. Most of the processes that grew the metal burn the ligands of Ru, Rh or Ir, and none confirms the model's growth from a chloride, or of a silicide or an aluminide. The model also missed our pass mark on published processes for Co, Cu, Ni, Pt, W and four nitrides, with no silicide or aluminide among them. They were listed beforehand, but the model was then changed after runs on closely related cycles, and a few weren't calculated. In rev-vdW-DF2 it grew the metal in 13 of 15 that did (7 if every adsorbate crowds every other, and 4 in RPBE), though two of those were only a Cu precursor's own decomposition. The count stayed at 13 until more of nitrogen's steps were added, which made it 14, but that came after these results had been seen, so the gain is no test. It grew the metal in just 2 of 12 more that had been set aside as poorer tests. It grew a conducting nitride in 2 of 10 that did, and only from 450 °C. Of 28 that gave an oxide, another nitride or nothing, it wrongly grew the conductor in 11 (4 with that crowding), and nothing in 14. With O₂ or O₃ as the only co-reactant, all 12 processes of Co, Cu, Ni and W really gave oxides, but it gave the metal in 7. It was off by a mean 122 K (23% of the absolute temperature; +89 K with its sign) in 11 lowest reported temperatures of growth, most of all on the nitrides, against 79 K for guessing their median. In 11 temperatures of decomposition, many only bounds and none on Cu or Ni, it was off by 264 K (51%; +264 K), or 135 K (26%; +84 K) with graphite, against 66 K. Those figures count as 650 °C the 2 that didn't grow below that, and the 7 that didn't decompose (1 with graphite)."], "members": [{"member": "Ir(100)", "note": "None up to 923 K in RPBE. Perhaps lower in rev-vdW-DF2, r²SCAN+rVV10 and optB88-vdW. The precursor's carbon has no sink in the model's main runs, so any that stays shuts the face, and limits the growth by assumption. A lack of deposition by the precursor alone, or a window's upper end, is therefore no sign that it's stable. In the other limit, if its carbon can also become graphite with no barrier, which may be too easy, the precursor alone first goes on depositing at 325 °C in rev-vdW-DF2. Only bare C atoms and chains become graphite, so any other fragments can jam the face, and delay that by over 100 K.", "rev-vdW-DF2": 323.0, "r²SCAN+rVV10": 323.0, "optB88-vdW": 323.0}, {"member": "Ir(111)", "note": "None up to 923 K in RPBE. Perhaps lower in rev-vdW-DF2, r²SCAN+rVV10 and optB88-vdW. The precursor's carbon has no sink in the model's main runs, so any that stays shuts the face, and limits the growth by assumption. A lack of deposition by the precursor alone, or a window's upper end, is therefore no sign that it's stable. In the other limit, if its carbon can also become graphite with no barrier, which may be too easy, the precursor alone first goes on depositing at 350 °C in rev-vdW-DF2. Only bare C atoms and chains become graphite, so any other fragments can jam the face, and delay that by over 100 K.", "rev-vdW-DF2": 323.0, "r²SCAN+rVV10": 323.0, "optB88-vdW": 323.0}, {"member": "Ir(211)", "note": "Perhaps lower in rev-vdW-DF2, r²SCAN+rVV10, optB88-vdW and RPBE. In the model all sites are alike, and each fragment and top has the best place that was found, so on this face every site can act as the step's edge, and the terraces have no paths of their own. As the precursor lands, a ligand already lets go of much of its hold on the metal, so its binding includes that, and its first barriers aren't those of the whole molecule. Whether a search finds such a form is partly chance, and can make similar precursors' binding differ by over 2 eV. The precursor's carbon has no sink in the model's main runs, so any that stays shuts the face, and limits the growth by assumption. A lack of deposition by the precursor alone, or a window's upper end, is therefore no sign that it's stable. In the other limit, if its carbon can also become graphite with no barrier, which may be too easy, the precursor alone first goes on depositing at 375 °C in rev-vdW-DF2. Only bare C atoms and chains become graphite, so any other fragments can jam the face, and delay that by over 100 K.", "rev-vdW-DF2": 323.0, "r²SCAN+rVV10": 323.0, "optB88-vdW": 323.0, "RPBE": 323.0}], "agreement": {"margin": 25.0, "all methods but RPBE": {"on_each_member's_sign": {"agree": 3, "disagree": 0}, "on_each_pair's_order": {"agree": 0, "disagree": 0, "too_close_to_tell": 3}}, "all methods": {"on_each_member's_sign": {"agree": 3, "disagree": 0}, "on_each_pair's_order": {"agree": 0, "disagree": 0, "too_close_to_tell": 3}}, "r²SCAN+rVV10 against rev-vdW-DF2": {"on_each_member's_sign": {"agree": 3, "disagree": 0}, "on_each_pair's_order": {"agree": 0, "disagree": 0, "too_close_to_tell": 3}, "mean_difference": 0.0, "mean_absolute_difference_as_percent_of_the_mean_size": 0.0, "mean_absolute_difference_in_changes_between_members_as_percent_of_their_mean_size": null}, "optB88-vdW against rev-vdW-DF2": {"on_each_member's_sign": {"agree": 3, "disagree": 0}, "on_each_pair's_order": {"agree": 0, "disagree": 0, "too_close_to_tell": 3}, "mean_difference": 0.0, "mean_absolute_difference_as_percent_of_the_mean_size": 0.0, "mean_absolute_difference_in_changes_between_members_as_percent_of_their_mean_size": null}}}, {"quantity": "the lowest temperature at which the precursor by itself goes on depositing if its carbon can also become graphite with no barrier, in K", "methods_and_checks": ["Our own mean-field simulations of thermal ALD on one face of the film, every 25 °C from 50 to 650 °C, with rate constants from plane-wave DFT: rev-vdW-DF2's structures and vibrations, and each functional's single points. Doses are 10 Pa of the precursor for 2 s and 100 Pa of each co-reactant for 10 s. optB88-vdW is close kin to rev-vdW-DF2, and RPBE has no dispersion, which can give a molecule a false barrier to landing. The model has only the film's own surface and buries free carbon only where a quantity says so, so it can miss the decomposition that ends a real window. It assumes that by-products never return, so that an uphill cycle can run, that a dose of Si or B limits itself, and that just one layer of a compound film can react in a cycle, and mixes freely. It also assumes that H and a co-reactant's own species don't crowd the precursor's, though in DFT's layers they do. Many windows rest on that, so a note gives rev-vdW-DF2's value with shared crowding where it differs. Each cycle has its own list of steps, whose choice can change a carbon-bearing precursor's growth hundreds of times, and decide whether there is any. A full layer can jam, since a step's products need their whole size in it, which can give a false lack of growth. Growth can be very sensitive to those sizes: making one residue 7% smaller cut one cycle's a hundredfold, and giving fragments that differ only in H their own sizes, in place of one, moved some onsets by over 200 K, in several functionals alike. Growth counts as the film's where it's near its composition, the precursor doesn't go on depositing with its residues, and no one foreign solid stays favoured, with over one atom a nm² of its foreign elements on the face, through all the doses (in unlimited growth, the precursor's) of the last cycle, or of most of the last ones where they swing. One usually is after some dose, so a real film may be impure. Growth doesn't count as self-limited where a longer dose of the precursor, or of a co-reactant with Al or Zn, was found to raise the deposit steeply, to several layers. All four functionals put every checked deposition from a halide, a carbonyl or RuO4 too far uphill, by about half of its enthalpy's mean size, so a lack of growth, or etching, may be false even where they agree. This model missed our pass mark against published processes (70% of each outcome right, and temperatures within 50 K, better than guessing their median and 75% in order). So did an earlier version, whose cases guided its changes. It ran at its own doses, on flat faces, and is fitted to no case, but wasn't built blind to any. Growth counted, self-limited or not, at any temperature that the paper tried, unless one foreign solid stayed favoured. The figures are rev-vdW-DF2's. Its new cases are too few for a pass. Of 6 processes that grew the metal, it grew it in 3, but all of those are just old cases with one more dose. In 6 that grew an oxide or a nitride, it grew no metal, but nothing else either. For 7 precursors, its temperatures of decomposition were a mean 219 K from the published ones (42% of the absolute temperature; +162 K with its sign), or 120 K (23%; +40 K) if their carbon can become graphite, against 85 K for guessing their median. Many of the published ones are only upper bounds, and one is disputed. On the old cases, which are no test of the changes, it grew the metal in 19 of the 24 that did (RPBE in 4, and rev-vdW-DF2 in 2 if every adsorbate crowds every other), and wrongly in 3 of the 11 that didn't. It was off by 78 K (16%; +58 K) in 18 lowest reported temperatures of growth, against 47 K for guessing, and by 267 K (50%; +255 K) in 8 of decomposition, or 126 K (24%; +37 K) with graphite, against 86 K. Temperatures outside 50 to 650 °C count as those ends, and without graphite 9 of the 15 precursors didn't decompose below 650 °C. Most of the processes that grew the metal burn the ligands of Ru, Rh or Ir, and none confirms the model's growth from a chloride, or of a silicide or an aluminide. The model also missed our pass mark on published processes for Co, Cu, Ni, Pt, W and four nitrides, with no silicide or aluminide among them. They were listed beforehand, but the model was then changed after runs on closely related cycles, and a few weren't calculated. In rev-vdW-DF2 it grew the metal in 13 of 15 that did (7 if every adsorbate crowds every other, and 4 in RPBE), though two of those were only a Cu precursor's own decomposition. The count stayed at 13 until more of nitrogen's steps were added, which made it 14, but that came after these results had been seen, so the gain is no test. It grew the metal in just 2 of 12 more that had been set aside as poorer tests. It grew a conducting nitride in 2 of 10 that did, and only from 450 °C. Of 28 that gave an oxide, another nitride or nothing, it wrongly grew the conductor in 11 (4 with that crowding), and nothing in 14. With O₂ or O₃ as the only co-reactant, all 12 processes of Co, Cu, Ni and W really gave oxides, but it gave the metal in 7. It was off by a mean 122 K (23% of the absolute temperature; +89 K with its sign) in 11 lowest reported temperatures of growth, most of all on the nitrides, against 79 K for guessing their median. In 11 temperatures of decomposition, many only bounds and none on Cu or Ni, it was off by 264 K (51%; +264 K), or 135 K (26%; +84 K) with graphite, against 66 K. Those figures count as 650 °C the 2 that didn't grow below that, and the 7 that didn't decompose (1 with graphite)."], "members": [{"member": "Ir(100)", "note": "No temperature can be given in RPBE. With shared crowding, 573 K. The precursor's carbon has no sink in the model's main runs, so any that stays shuts the face, and limits the growth by assumption. A lack of deposition by the precursor alone, or a window's upper end, is therefore no sign that it's stable. In the other limit, if its carbon can also become graphite with no barrier, which may be too easy, the precursor alone first goes on depositing at 325 °C in rev-vdW-DF2. Only bare C atoms and chains become graphite, so any other fragments can jam the face, and delay that by over 100 K.", "rev-vdW-DF2": 598.0, "r²SCAN+rVV10": 623.0, "optB88-vdW": 598.0}, {"member": "Ir(111)", "note": "No temperature can be given in RPBE. The precursor's carbon has no sink in the model's main runs, so any that stays shuts the face, and limits the growth by assumption. A lack of deposition by the precursor alone, or a window's upper end, is therefore no sign that it's stable. In the other limit, if its carbon can also become graphite with no barrier, which may be too easy, the precursor alone first goes on depositing at 350 °C in rev-vdW-DF2. Only bare C atoms and chains become graphite, so any other fragments can jam the face, and delay that by over 100 K.", "rev-vdW-DF2": 623.0, "r²SCAN+rVV10": 698.0, "optB88-vdW": 623.0}, {"member": "Ir(211)", "note": "In the model all sites are alike, and each fragment and top has the best place that was found, so on this face every site can act as the step's edge, and the terraces have no paths of their own. As the precursor lands, a ligand already lets go of much of its hold on the metal, so its binding includes that, and its first barriers aren't those of the whole molecule. Whether a search finds such a form is partly chance, and can make similar precursors' binding differ by over 2 eV. The precursor's carbon has no sink in the model's main runs, so any that stays shuts the face, and limits the growth by assumption. A lack of deposition by the precursor alone, or a window's upper end, is therefore no sign that it's stable. In the other limit, if its carbon can also become graphite with no barrier, which may be too easy, the precursor alone first goes on depositing at 375 °C in rev-vdW-DF2. Only bare C atoms and chains become graphite, so any other fragments can jam the face, and delay that by over 100 K.", "rev-vdW-DF2": 648.0, "r²SCAN+rVV10": 673.0, "optB88-vdW": 673.0, "RPBE": 673.0}], "agreement": {"margin": 25.0, "all methods but RPBE": {"on_each_member's_sign": {"agree": 3, "disagree": 0}, "on_each_pair's_order": {"agree": 1, "disagree": 0, "too_close_to_tell": 2}}, "all methods": {"on_each_member's_sign": {"agree": 3, "disagree": 0}, "on_each_pair's_order": {"agree": 1, "disagree": 0, "too_close_to_tell": 2}}, "r²SCAN+rVV10 against rev-vdW-DF2": {"on_each_member's_sign": {"agree": 3, "disagree": 0}, "on_each_pair's_order": {"agree": 1, "disagree": 0, "too_close_to_tell": 2}, "mean_difference": 41.7, "mean_absolute_difference_as_percent_of_the_mean_size": 6.7, "mean_absolute_difference_in_changes_between_members_as_percent_of_their_mean_size": 100.0}, "optB88-vdW against rev-vdW-DF2": {"on_each_member's_sign": {"agree": 3, "disagree": 0}, "on_each_pair's_order": {"agree": 1, "disagree": 0, "too_close_to_tell": 2}, "mean_difference": 8.33, "mean_absolute_difference_as_percent_of_the_mean_size": 1.3, "mean_absolute_difference_in_changes_between_members_as_percent_of_their_mean_size": 50.0}}}, {"quantity": "the width of the film's window of self-limited growth up to 400 °C, in K (25 for each temperature in it)", "methods_and_checks": ["Our own mean-field simulations of thermal ALD on one face of the film, every 25 °C from 50 to 650 °C, with rate constants from plane-wave DFT: rev-vdW-DF2's structures and vibrations, and each functional's single points. Doses are 10 Pa of the precursor for 2 s and 100 Pa of each co-reactant for 10 s. optB88-vdW is close kin to rev-vdW-DF2, and RPBE has no dispersion, which can give a molecule a false barrier to landing. The model has only the film's own surface and buries free carbon only where a quantity says so, so it can miss the decomposition that ends a real window. It assumes that by-products never return, so that an uphill cycle can run, that a dose of Si or B limits itself, and that just one layer of a compound film can react in a cycle, and mixes freely. It also assumes that H and a co-reactant's own species don't crowd the precursor's, though in DFT's layers they do. Many windows rest on that, so a note gives rev-vdW-DF2's value with shared crowding where it differs. Each cycle has its own list of steps, whose choice can change a carbon-bearing precursor's growth hundreds of times, and decide whether there is any. A full layer can jam, since a step's products need their whole size in it, which can give a false lack of growth. Growth can be very sensitive to those sizes: making one residue 7% smaller cut one cycle's a hundredfold, and giving fragments that differ only in H their own sizes, in place of one, moved some onsets by over 200 K, in several functionals alike. Growth counts as the film's where it's near its composition, the precursor doesn't go on depositing with its residues, and no one foreign solid stays favoured, with over one atom a nm² of its foreign elements on the face, through all the doses (in unlimited growth, the precursor's) of the last cycle, or of most of the last ones where they swing. One usually is after some dose, so a real film may be impure. Growth doesn't count as self-limited where a longer dose of the precursor, or of a co-reactant with Al or Zn, was found to raise the deposit steeply, to several layers. All four functionals put every checked deposition from a halide, a carbonyl or RuO4 too far uphill, by about half of its enthalpy's mean size, so a lack of growth, or etching, may be false even where they agree. This model missed our pass mark against published processes (70% of each outcome right, and temperatures within 50 K, better than guessing their median and 75% in order). So did an earlier version, whose cases guided its changes. It ran at its own doses, on flat faces, and is fitted to no case, but wasn't built blind to any. Growth counted, self-limited or not, at any temperature that the paper tried, unless one foreign solid stayed favoured. The figures are rev-vdW-DF2's. Its new cases are too few for a pass. Of 6 processes that grew the metal, it grew it in 3, but all of those are just old cases with one more dose. In 6 that grew an oxide or a nitride, it grew no metal, but nothing else either. For 7 precursors, its temperatures of decomposition were a mean 219 K from the published ones (42% of the absolute temperature; +162 K with its sign), or 120 K (23%; +40 K) if their carbon can become graphite, against 85 K for guessing their median. Many of the published ones are only upper bounds, and one is disputed. On the old cases, which are no test of the changes, it grew the metal in 19 of the 24 that did (RPBE in 4, and rev-vdW-DF2 in 2 if every adsorbate crowds every other), and wrongly in 3 of the 11 that didn't. It was off by 78 K (16%; +58 K) in 18 lowest reported temperatures of growth, against 47 K for guessing, and by 267 K (50%; +255 K) in 8 of decomposition, or 126 K (24%; +37 K) with graphite, against 86 K. Temperatures outside 50 to 650 °C count as those ends, and without graphite 9 of the 15 precursors didn't decompose below 650 °C. Most of the processes that grew the metal burn the ligands of Ru, Rh or Ir, and none confirms the model's growth from a chloride, or of a silicide or an aluminide. The model also missed our pass mark on published processes for Co, Cu, Ni, Pt, W and four nitrides, with no silicide or aluminide among them. They were listed beforehand, but the model was then changed after runs on closely related cycles, and a few weren't calculated. In rev-vdW-DF2 it grew the metal in 13 of 15 that did (7 if every adsorbate crowds every other, and 4 in RPBE), though two of those were only a Cu precursor's own decomposition. The count stayed at 13 until more of nitrogen's steps were added, which made it 14, but that came after these results had been seen, so the gain is no test. It grew the metal in just 2 of 12 more that had been set aside as poorer tests. It grew a conducting nitride in 2 of 10 that did, and only from 450 °C. Of 28 that gave an oxide, another nitride or nothing, it wrongly grew the conductor in 11 (4 with that crowding), and nothing in 14. With O₂ or O₃ as the only co-reactant, all 12 processes of Co, Cu, Ni and W really gave oxides, but it gave the metal in 7. It was off by a mean 122 K (23% of the absolute temperature; +89 K with its sign) in 11 lowest reported temperatures of growth, most of all on the nitrides, against 79 K for guessing their median. In 11 temperatures of decomposition, many only bounds and none on Cu or Ni, it was off by 264 K (51%; +264 K), or 135 K (26%; +84 K) with graphite, against 66 K. Those figures count as 650 °C the 2 that didn't grow below that, and the 7 that didn't decompose (1 with graphite)."], "members": [{"member": "Ir(100)", "note": "With shared crowding, 0 K. The precursor's own deposition leaves 0 K of rev-vdW-DF2's window if its carbon can also become graphite with no barrier. At 375 °C, in most or all of the last cycles, rev-vdW-DF2 favours solid C after Ir(EtCp)(cod), by 0.83 eV an atom. The model keeps such atoms on top, for another dose to remove, so a real film may be less pure, or that solid. The precursor's carbon has no sink in the model's main runs, so any that stays shuts the face, and limits the growth by assumption. A lack of deposition by the precursor alone, or a window's upper end, is therefore no sign that it's stable. In the other limit, if its carbon can also become graphite with no barrier, which may be too easy, the precursor alone first goes on depositing at 325 °C in rev-vdW-DF2. Only bare C atoms and chains become graphite, so any other fragments can jam the face, and delay that by over 100 K. At 350 to 375 °C in rev-vdW-DF2; 375 °C in r²SCAN+rVV10; 350 °C in optB88-vdW the cycles don't settle, but swing, and their mean is given. Such swings need the model's uniform layer, and may not be real.", "rev-vdW-DF2": 75.0, "r²SCAN+rVV10": 25.0, "optB88-vdW": 75.0, "RPBE": 0.0}, {"member": "Ir(111)", "note": "With shared crowding, 0 K. The precursor's own deposition leaves 0 K of rev-vdW-DF2's window if its carbon can also become graphite with no barrier. At 400 °C rev-vdW-DF2 favours solid C after Ir(EtCp)(cod), by 0.69 eV an atom. The model keeps such atoms on top, for another dose to remove, so a real film may be less pure, or that solid. The precursor's carbon has no sink in the model's main runs, so any that stays shuts the face, and limits the growth by assumption. A lack of deposition by the precursor alone, or a window's upper end, is therefore no sign that it's stable. In the other limit, if its carbon can also become graphite with no barrier, which may be too easy, the precursor alone first goes on depositing at 350 °C in rev-vdW-DF2. Only bare C atoms and chains become graphite, so any other fragments can jam the face, and delay that by over 100 K. At 450 °C in r²SCAN+rVV10 the cycles don't settle, but swing, and their mean is given. Such swings need the model's uniform layer, and may not be real.", "rev-vdW-DF2": 50.0, "r²SCAN+rVV10": 0.0, "optB88-vdW": 0.0, "RPBE": 0.0}, {"member": "Ir(211)", "note": "With shared crowding, 25 K. The precursor's own deposition leaves 50 K of rev-vdW-DF2's window if its carbon can also become graphite with no barrier. At 375 °C rev-vdW-DF2 favours solid C after Ir(EtCp)(cod), by 0.73 eV an atom. The model keeps such atoms on top, for another dose to remove, so a real film may be less pure, or that solid. In the model all sites are alike, and each fragment and top has the best place that was found, so on this face every site can act as the step's edge, and the terraces have no paths of their own. As the precursor lands, a ligand already lets go of much of its hold on the metal, so its binding includes that, and its first barriers aren't those of the whole molecule. Whether a search finds such a form is partly chance, and can make similar precursors' binding differ by over 2 eV. The precursor's carbon has no sink in the model's main runs, so any that stays shuts the face, and limits the growth by assumption. A lack of deposition by the precursor alone, or a window's upper end, is therefore no sign that it's stable. In the other limit, if its carbon can also become graphite with no barrier, which may be too easy, the precursor alone first goes on depositing at 375 °C in rev-vdW-DF2. Only bare C atoms and chains become graphite, so any other fragments can jam the face, and delay that by over 100 K. At 350 °C in r²SCAN+rVV10; 375 to 400 °C in optB88-vdW the cycles don't settle, but swing, and their mean is given. Such swings need the model's uniform layer, and may not be real.", "rev-vdW-DF2": 100.0, "r²SCAN+rVV10": 50.0, "optB88-vdW": 50.0, "RPBE": 50.0}], "agreement": {"margin": 25.0, "all methods but RPBE": {"on_each_member's_sign": {"agree": 1, "disagree": 0, "too_close_to_tell": 2}, "on_each_pair's_order": {"agree": 1, "disagree": 0, "too_close_to_tell": 2}}, "all methods": {"on_each_member's_sign": {"agree": 1, "disagree": 0, "too_close_to_tell": 2}, "on_each_pair's_order": {"agree": 1, "disagree": 0, "too_close_to_tell": 2}}, "r²SCAN+rVV10 against rev-vdW-DF2": {"on_each_member's_sign": {"agree": 1, "disagree": 0, "too_close_to_tell": 2}, "on_each_pair's_order": {"agree": 1, "disagree": 0, "too_close_to_tell": 2}, "mean_difference": -50.0, "mean_absolute_difference_as_percent_of_the_mean_size": 66.7, "mean_absolute_difference_in_changes_between_members_as_percent_of_their_mean_size": 0.0}, "optB88-vdW against rev-vdW-DF2": {"on_each_member's_sign": {"agree": 2, "disagree": 0, "too_close_to_tell": 1}, "on_each_pair's_order": {"agree": 1, "disagree": 0, "too_close_to_tell": 2}, "mean_difference": -33.3, "mean_absolute_difference_as_percent_of_the_mean_size": 44.4, "mean_absolute_difference_in_changes_between_members_as_percent_of_their_mean_size": 100.0}, "RPBE against rev-vdW-DF2": {"on_each_member's_sign": {"agree": 1, "disagree": 0, "too_close_to_tell": 2}, "on_each_pair's_order": {"agree": 1, "disagree": 0, "too_close_to_tell": 2}, "mean_difference": -58.3, "mean_absolute_difference_as_percent_of_the_mean_size": 77.8, "mean_absolute_difference_in_changes_between_members_as_percent_of_their_mean_size": 50.0}}}]}